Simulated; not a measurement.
{"material": "Pm-3n Mo₃Ge(110) on P-4m2 AlInP₂(100) [zincblende (110)]", "family": "metals on semiconductors and insulators", "design": {"substrate": "AlInP2", "film": "Mo3Ge", "fit": 1}, "method": "One abrupt interface between two stoichiometric slabs in vacuum, at 0 K, with the film strained to the substrate. Indices are on the axes of each space group's standard setting. Each crystal was relaxed beforehand in r²SCAN+rVV10 in VASP. The learned potential PET-MAD ranked its faces and endings, and with D3 chose the arrangement, and but for magnetic metals and some other magnets set the film's thinning and inner displacements and each slab's far face, which DFT holds as they are. r²SCAN+rVV10 in our DFT code (PAW, 480 eV, dipole correction) relaxed up to 6 Å on each side of the interface, and the same atoms of each slab alone, for up to three pairs of endings. The values are those of the pair with the highest work of separation less the cost of its two cuts, which is the potential's less what the bare slabs gain in DFT. Band edges are those of the unstrained bulk crystals in HSE06, plus any spin–orbit shift from r²SCAN in VASP, lined up by the atoms' potentials in each slab's middle, and followed to the interface along any field there.", "check_against_measurements": {"summary": "The barriers were compared with published measurements on 249 pairs, whatever face was measured and with a pair's two barriers related by its measured gap, and were 0.45 eV off for electrons and 0.53 for holes (root mean square), with the largest misses on wide gaps. Their differences between two substrates under one metal beat predicting none, though for electrons only narrowly without the gaps of over 5 eV, but those between two metals on one substrate didn't: they were 0.44 eV off against 0.38, though 70% of those measured at 0.2 eV or more had the right sign. The works were compared with those of 62 pairs, mostly from liquid drops on ceramics or glass and then raised by 28% (the median by which the solid metals' calculated surface energies exceed their liquids' measured surface tensions), and were 0.76 J/m² too high on average, most of all on nitrides, SiC and diamond, and their differences were worse than predicting none (1.04 against 0.54 J/m²). The dipole is unchecked. Where two metals' barriers were calculated to differ by 0.65 eV or more, the measured difference was typically a third of that, so a ranking of metals is the calculation's, and may not hold in real contacts. The 25 electron barriers that were calculated at 0.6 eV or less, with 1.5 eV or more for holes, were 0.5 eV too low on average. About a fifth of the library was added after this comparison: most of its magnets, ordered alloys and semimetals, every crystal of over 24 atoms, and those with Pr, Nd or a noble gas. Eleven electron barriers with those metals, seven of them Cr's, were then 0.77 eV off, or 0.43 without Cr on BN, which was 2.2 eV too low. Three more were stopped unfinished.", "properties": {"electron barrier": {"bar": "missed, with an error in a change of substrate of 0.63 eV, against a bar of 0.40 and 1.31 for predicting no change", "least_change_taken_as_resolved": "0.65 eV"}, "hole barrier": {"bar": "missed, with an error in a change of substrate of 0.80 eV, against a bar of 0.40 and 1.71 for predicting no change", "least_change_taken_as_resolved": "0.8 eV"}}, "failed": {"a barrier's change between two metals on one substrate": "an error of 0.44 eV, against a bar of 0.40 and 0.38 for predicting no change", "work of separation": "an error in a change of 1.04 J/m², against a bar of 0.45 and 0.54 for predicting no change"}}, "known_limit": "Against measurements of liquid metals on crystals with a gap, this method's works of separation did worse than predicting no change. They are those of ideal, clean faces, and can be many times the measured ones, above all on diamond, SiC and nitrides.", "warnings": ["Under this face, AlInP₂'s ordered cell has planes with unlike shares of In and Al, where a random alloy's are alike. So its bare levels and the values belong to this ordering and ending, and needn't be the alloy's.", "AlInP₂ is a small ordered cell, which stands for a crystal whose mixed atoms are usually disordered. Its gap and band edges may differ from a random one's by a few tenths of an eV.", "Nothing tests how far the two crystals would react in time, or whether this interface could be grown. Other faces, endings or oxygen contents can give very different values."], "caution": "Some of these results are doubtful; see the notes after them.", "substrate": {"formula": "AlInP2", "space_group": "P-4m2", "lattice_lengths_A": [4.0, 4.0, 5.688], "face": "(100)", "cells_in_the_ending": 1, "outer_planes_before_relaxing": "AlP, InP at 2.0 Å", "on_the_relaxed_bare_face": "each element's outermost atom lies at a depth of 0.0 Å for P, 0.7 Å for Al and 2.1 Å for In", "hse06_gap_eV": 2.19, "r2scan_rvv10_gap_without_spin_orbit_coupling_eV": 1.84, "spin_orbit_coupling_included": true, "bare_ionisation_energy_eV": 5.94, "bare_electron_affinity_eV": 3.76}, "film": {"formula": "Mo3Ge", "space_group": "Pm-3n", "lattice_lengths_A": [4.932, 4.932, 4.932], "face": "(110)", "cells_in_the_ending": 1, "outer_planes_before_relaxing": "Mo₂, Mo₂ at 0.9 Å, Mo₂ at 1.7 Å, Ge₂ at 2.6 Å", "on_the_relaxed_bare_face": "each element's outermost atom lies at a depth of 0.0 Å for Mo and 2.6 Å for Ge", "note": "The lattice lengths are the unstrained crystal's, and the bare levels the strained film's.", "bare_work_function_eV": 4.0}, "fit": "2 cells of Mo₃Ge(110) on 3 of AlInP₂(100), with [1-10] along [011], in 68.2 Å² and 124 atoms; the film is strained by −0.1% and −0.7% in the plane and +0.4% along its normal", "values": {"electron_barrier_eV": 1.02, "hole_barrier_eV": 1.17, "work_of_separation_J_per_m2": 3.4, "shortest_distance_across_A": 2.37, "interface_dipole_eV": -0.77}, "standard_errors": {}, "definitions": {"electron_barrier_eV": "The substrate's conduction edge less the Fermi level.", "hole_barrier_eV": "The Fermi level less the substrate's valence edge.", "work_of_separation_J_per_m2": "The energy to part the interface into two relaxed slabs, with the film still strained.", "shortest_distance_across_A": "The shortest distance between an atom of the substrate and one of the film.", "interface_dipole_eV": "How far joining raises the film's levels against the substrate's, from where a common vacuum level puts them."}, "search": ["the learned potential PET-MAD, with D3's dispersion, relaxed 64 placings of 6 pairs of endings, and has a work of separation of 3.62 J/m² for this one", "AlInP₂ ends, before relaxing and in one cell of its face, in AlP, InP at 2.0 Å", "Mo₃Ge ends, before relaxing and in one cell of its face, in Mo₂, Mo₂ at 0.9 Å, Mo₂ at 1.7 Å, Ge₂ at 2.6 Å", "AlInP₂'s indices are on its ordered cell's axes, and its (100) is the (110) face of its parent zincblende"], "other_endings": ["in the same DFT with AlInP₂ ending in InP, AlP at 2.0 Å, which ranks 0.39 J/m² behind: electron barrier 1.05 eV, hole barrier 1.14 eV, dipole −0.63 eV and work of separation 3.01 J/m², with a bare ionisation energy of 5.78 eV for AlInP₂ and Mo–P nearest across (its joined cell's furthest atom, of In, moved 1.39 Å; less sure, for a rearranged joined cell)", "in the same DFT with AlInP₂ ending in InP, AlP at 2.0 Å and Mo₃Ge ending in Ge, Mo₂ at 0.9 Å, Mo₂ at 1.7 Å, Mo₂ at 2.6 Å (the cut goes through a plane of Ge₂, and leaves it partly filled, with Ge), which ranks 1.43 J/m² behind: electron barrier 0.95 eV, hole barrier 1.23 eV, dipole +0.05 eV and work of separation 1.96 J/m², with a bare ionisation energy of 5.78 eV for AlInP₂, a bare work function of 4.60 eV for Mo₃Ge and Ge–P nearest across (its joined cell's furthest atom, of P, moved 1.78 Å; less sure, for a rearranged joined cell and the start of a reaction or of mixing)"], "bonding": "shortest distance across 2.37 Å (Mo–P, the film's atom first); contacts within 1.17 times their covalent radii and 0.7 Å of both atoms' shortest: Mo–P 23.4 per nm² at 2.37–2.99 Å, Mo–Al 22.0 per nm² at 2.49–3.01 Å, Mo–In 2.9 per nm² at 2.86–3.12 Å", "structure": {"cell_A": [[4.0, 5.688, 0.0], [-7.999, 5.688, 0.0], [0.0, 0.0, 46.08]], "symbols": "In P Al P In P Al P In P Al P In P Al P In P Al P In P Al P In P Al P In P Al P In P Al P In P Al P In P Al P In P Al P In P Al P In P Al P In P Al P Ge Ge Mo Mo Mo Mo Mo Mo Ge Ge Mo Mo Mo Mo Mo Mo Ge Ge Mo Mo Mo Mo Mo Mo Ge Ge Mo Mo Mo Mo Mo Mo Ge Ge Mo Mo Mo Mo Mo Mo Ge Ge Mo Mo Mo Mo Mo Mo Ge Ge Mo Mo Mo Mo Mo Mo Ge Ge Mo Mo Mo Mo Mo Mo", "substrate_atoms": 60, "positions_from_the_learned_potential_A": [[-4.01, 5.27, 7.53], [-2.0, 9.63, 6.95], [-2.0, 8.51, 9.04], [-4.0, 7.22, 9.09], [-4.0, 5.67, 11.13], [-2.0, 9.79, 11.08], [-2.0, 8.53, 13.09], [-4.0, 7.24, 13.09], [-4.0, 5.69, 15.09], [-2.0, 9.83, 15.09], [-2.0, 8.53, 17.09], [-4.0, 7.24, 17.09], [-4.0, 5.69, 19.09], [-2.0, 9.83, 19.09], [-1.97, 8.5, 21.05], [-4.05, 7.37, 20.99], [-3.94, 5.48, 22.55], [-1.99, 9.8, 23.0], [-1.19, 9.28, 25.22], [-4.14, 5.94, 25.01], [-4.01, 10.95, 7.53], [1.99, 3.94, 6.95], [-6.0, 8.51, 9.04], [-0.0, 1.53, 9.09], [-4.0, 11.36, 11.13], [2.0, 4.11, 11.08], [-6.0, 8.53, 13.09], [0.0, 1.55, 13.09], [0.0, 0.0, 15.09], [2.0, 4.14, 15.09], [-6.0, 8.53, 17.09], [0.0, 1.55, 17.09], [0.0, 0.0, 19.09], [2.0, 4.14, 19.09], [1.9, 2.89, 21.22], [-0.0, 1.44, 21.21], [3.9, 5.57, 23.25], [1.96, 3.91, 23.44], [-5.14, 8.14, 25.31], [-1.11, 1.01, 25.65], [-0.01, 5.27, 7.53], [-2.0, 3.94, 6.95], [-2.0, 2.82, 9.04], [-0.0, 7.22, 9.09], [0.0, 5.67, 11.13], [-2.0, 4.11, 11.08], [-2.0, 2.84, 13.09], [0.0, 7.24, 13.09], [0.0, 5.69, 15.09], [-2.0, 4.14, 15.09], [-2.0, 2.84, 17.09], [0.0, 7.24, 17.09], [0.0, 5.69, 19.09], [-2.0, 4.14, 19.09], [-1.93, 2.8, 21.0], [0.06, 7.26, 21.11], [0.2, 6.19, 23.45], [-1.68, 4.37, 22.7], [-2.34, 3.32, 24.62], [-1.09, 5.27, 25.78], [-5.2, 8.04, 39.13], [-1.16, 0.98, 39.13], [0.39, 3.19, 38.37], [-6.75, 5.84, 38.37], [2.82, 4.52, 37.46], [0.82, 5.94, 37.46], [-0.65, 1.72, 36.64], [-5.72, 7.31, 36.64], [-7.18, 5.23, 35.76], [0.82, 3.81, 35.76], [2.31, 5.93, 34.9], [-4.68, 8.79, 34.9], [0.82, 1.67, 34.03], [-1.18, 3.1, 34.03], [1.32, 4.52, 33.15], [-3.68, 10.2, 33.15], [-5.18, 8.07, 32.28], [-1.18, 0.96, 32.28], [0.3, 3.09, 31.41], [-6.67, 5.95, 31.41], [2.81, 4.52, 30.55], [0.82, 5.95, 30.56], [-0.7, 1.67, 29.66], [-5.68, 7.37, 29.66], [-7.21, 5.22, 28.84], [0.85, 3.82, 28.83], [2.28, 5.87, 27.89], [-4.65, 8.83, 27.86], [0.82, 1.71, 27.15], [-1.17, 3.1, 27.16], [1.17, 4.36, 26.13], [-3.64, 10.38, 26.21], [-1.2, 5.2, 39.13], [-5.16, 3.83, 39.13], [-3.61, 6.04, 38.37], [-2.75, 3.0, 38.37], [-1.18, 7.36, 37.46], [-3.18, 8.78, 37.46], [-4.65, 4.57, 36.64], [-1.72, 4.47, 36.64], [-3.18, 2.38, 35.76], [-3.18, 6.65, 35.76], [-1.69, 8.78, 34.9], [-0.68, 5.94, 34.9], [-3.18, 4.52, 34.03], [-5.18, 5.94, 34.03], [-2.68, 7.36, 33.15], [0.31, 7.36, 33.15], [-1.18, 5.23, 32.28], [-5.18, 3.81, 32.28], [-3.68, 5.94, 31.41], [-2.69, 3.09, 31.42], [-1.19, 7.37, 30.54], [-3.18, 8.78, 30.53], [-4.68, 4.52, 29.65], [-1.7, 4.51, 29.67], [-3.19, 2.38, 28.78], [-3.2, 6.66, 28.78], [-1.67, 8.78, 27.9], [-0.63, 5.96, 28.02], [-3.2, 4.51, 27.06], [-5.28, 5.91, 27.12], [-2.63, 7.22, 26.24], [0.48, 7.35, 26.06]], "relaxed_positions_A": [[-4.01, 5.27, 7.53], [-2.0, 9.63, 6.95], [-2.0, 8.51, 9.04], [-4.0, 7.22, 9.09], [-4.0, 5.67, 11.13], [-2.0, 9.79, 11.08], [-2.0, 8.53, 13.09], [-4.0, 7.24, 13.09], [-4.0, 5.69, 15.09], [-2.0, 9.83, 15.09], [-2.0, 8.53, 17.09], [-4.0, 7.24, 17.09], [-4.0, 5.69, 19.09], [-2.0, 9.83, 19.09], [-1.95, 8.47, 21.02], [-4.04, 7.36, 21.0], [-3.92, 5.45, 22.55], [-1.95, 9.74, 22.97], [-1.24, 9.3, 25.23], [-4.24, 6.11, 24.98], [-4.01, 10.95, 7.53], [1.99, 3.94, 6.95], [-6.0, 8.51, 9.04], [-0.0, 1.53, 9.09], [-4.0, 11.36, 11.13], [2.0, 4.11, 11.08], [-6.0, 8.53, 13.09], [0.0, 1.55, 13.09], [0.0, 0.0, 15.09], [2.0, 4.14, 15.09], [-6.0, 8.53, 17.09], [0.0, 1.55, 17.09], [0.0, 0.0, 19.09], [2.0, 4.14, 19.09], [1.89, 2.86, 21.2], [-0.0, 1.4, 21.23], [3.96, 5.49, 23.3], [1.9, 3.95, 23.4], [-5.11, 8.29, 25.3], [-1.07, 1.02, 25.68], [-0.01, 5.27, 7.53], [-2.0, 3.94, 6.95], [-2.0, 2.82, 9.04], [-0.0, 7.22, 9.09], [0.0, 5.67, 11.13], [-2.0, 4.11, 11.08], [-2.0, 2.84, 13.09], [0.0, 7.24, 13.09], [0.0, 5.69, 15.09], [-2.0, 4.14, 15.09], [-2.0, 2.84, 17.09], [0.0, 7.24, 17.09], [0.0, 5.69, 19.09], [-2.0, 4.14, 19.09], [-1.92, 2.79, 21.01], [0.08, 7.23, 21.1], [0.25, 6.2, 23.46], [-1.67, 4.37, 22.72], [-2.33, 3.34, 24.64], [-1.15, 5.28, 25.8], [-5.2, 8.07, 39.2], [-1.16, 1.01, 39.21], [0.39, 3.22, 38.45], [-6.74, 5.87, 38.45], [2.82, 4.54, 37.54], [0.82, 5.97, 37.53], [-0.64, 1.75, 36.71], [-5.72, 7.34, 36.71], [-7.18, 5.26, 35.83], [0.82, 3.84, 35.84], [2.32, 5.96, 34.98], [-4.68, 8.82, 34.98], [0.82, 1.7, 34.11], [-1.18, 3.12, 34.11], [1.32, 4.55, 33.23], [-3.68, 10.23, 33.23], [-5.18, 8.1, 32.35], [-1.18, 0.99, 32.36], [0.31, 3.12, 31.48], [-6.67, 5.98, 31.49], [2.82, 4.54, 30.63], [0.82, 5.96, 30.65], [-0.7, 1.69, 29.73], [-5.67, 7.4, 29.73], [-7.22, 5.25, 28.9], [0.85, 3.86, 28.89], [2.26, 5.92, 27.93], [-4.64, 8.84, 27.92], [0.85, 1.74, 27.21], [-1.18, 3.1, 27.22], [1.13, 4.38, 26.19], [-3.61, 10.43, 26.3], [-1.2, 5.23, 39.2], [-5.16, 3.86, 39.21], [-3.61, 6.07, 38.45], [-2.74, 3.03, 38.45], [-1.18, 7.39, 37.54], [-3.18, 8.81, 37.53], [-4.64, 4.6, 36.71], [-1.72, 4.5, 36.71], [-3.18, 2.41, 35.83], [-3.18, 6.68, 35.84], [-1.68, 8.81, 34.98], [-0.68, 5.97, 34.98], [-3.18, 4.55, 34.11], [-5.18, 5.97, 34.11], [-2.68, 7.39, 33.23], [0.32, 7.39, 33.23], [-1.18, 5.26, 32.35], [-5.18, 3.84, 32.36], [-3.68, 5.97, 31.47], [-2.7, 3.12, 31.48], [-1.18, 7.39, 30.61], [-3.18, 8.81, 30.6], [-4.69, 4.54, 29.72], [-1.68, 4.57, 29.76], [-3.19, 2.39, 28.86], [-3.19, 6.68, 28.84], [-1.67, 8.8, 27.97], [-0.64, 6.0, 28.02], [-3.21, 4.49, 27.12], [-5.27, 5.94, 27.14], [-2.62, 7.25, 26.28], [0.48, 7.37, 26.06]], "largest_force_eV_per_A": 0.047}, "notes_on_the_results": {"warnings": ["The joined cell has rearranged, moving an atom of P in AlInP₂ by 2.4 Å, and another search could end elsewhere."]}, "run_times": ["structure search with the learned potential PET-MAD and D3 (124 atoms): 306 s on 16 vCPUs (Intel Xeon).", "r²SCAN+rVV10 potentials and edges of a bulk crystal in our DFT code (4 atoms): 5 s on 16 vCPUs (AMD EPYC).", "HSE06 band edges of a bulk crystal in our DFT code (4 atoms): 7 s on 16 vCPUs (AMD EPYC).", "r²SCAN+rVV10 relaxation of a slab in our DFT code, 7 runs (60 to 124 atoms): 19 to 771 s each on 16 vCPUs (AMD EPYC, Intel Xeon).", "r²SCAN+rVV10 single point of a slab in our DFT code, 3 runs (124 atoms): 185 to 224 s each on 60 vCPUs (Intel Xeon).", "r²SCAN+rVV10 single point of a slab in our DFT code, 4 runs (60 to 64 atoms): 77 to 184 s each on 16 vCPUs (Intel Xeon)."]}